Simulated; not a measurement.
{"material": "I-42d ZnGeAs₂(100) on I4₁/amd TiO₂(112)", "family": "junctions of semiconductors and insulators", "design": {"substrate": "TiO2 I4_1/amd", "film": "ZnGeAs2", "fit": 1}, "method": "One abrupt interface between two stoichiometric slabs in vacuum, at 0 K, with the film strained to the substrate. Indices are on the axes of each space group's standard setting. Each crystal was relaxed beforehand in r²SCAN+rVV10 in VASP. The learned potential PET-MAD ranked its faces and endings, and with D3 chose the arrangement, and but for magnetic metals and some other magnets set the film's thinning and inner displacements and each slab's far face, which DFT holds as they are. r²SCAN+rVV10 in our DFT code (PAW, 480 eV, dipole correction) relaxed up to 6 Å on each side of the interface, and the same atoms of each slab alone, for up to three pairs of endings. The values are those of the pair with the highest work of separation less the cost of its two cuts, which is the potential's less what the bare slabs gain in DFT. Band edges are those of the unstrained bulk crystals in HSE06, plus any spin–orbit shift from r²SCAN in VASP, lined up by the atoms' potentials in each slab's middle, and followed to the interface along any field there.", "check_against_measurements": {"summary": "The valence offsets were compared with published measurements on 103 pairs, whatever face was measured, and the conduction offsets on 40, many of them derived from measured gaps. They were 0.91 and 0.93 eV off (root mean square). Half of the valence offsets were within 0.38 eV, but 19 missed by over 1 eV, and the worst by 3.9 eV. Sorted afterwards, those with a face that is said to be made neutral by a partly filled plane, or with a warning of a field, did no better than predicting no change, and those with a gap of over 6 eV were about 1.2 eV off. The work and the dipole are unchecked. About a fifth of the library was added after this comparison: most of its magnets, ordered alloys and semimetals, every crystal of over 24 atoms, and those with Pr, Nd or a noble gas.", "properties": {"valence offset": {"bar": "missed, with a mean error in a change of 0.92 eV, against a bar of 0.35 and 1.76 for predicting no change", "least_change_taken_as_resolved": "0.95 eV"}, "conduction offset": {"bar": "missed, with a mean error in a change of 0.70 eV, against a bar of 0.35 and 1.42 for predicting no change", "least_change_taken_as_resolved": "0.95 eV"}}}, "warnings": ["Nothing tests how far the two crystals would react in time, or whether this interface could be grown. Other faces, endings or oxygen contents can give very different values."], "caution": "Some of these results are doubtful; see the notes after them.", "substrate": {"formula": "TiO2", "space_group": "I4_1/amd", "lattice_lengths_A": [3.785, 3.785, 9.516], "face": "(112)", "cells_in_the_ending": 1, "outer_planes_before_relaxing": "O₂, Ti₂ at 1.0 Å, O₂ at 1.9 Å, O₂ at 2.3 Å", "on_the_relaxed_bare_face": "each element's outermost atom lies at a depth of 0.0 Å for O and 1.0 Å for Ti", "hse06_gap_eV": 3.59, "r2scan_rvv10_gap_without_spin_orbit_coupling_eV": 2.48, "spin_orbit_coupling_included": false, "bare_ionisation_energy_eV": 8.77, "bare_electron_affinity_eV": 5.17}, "film": {"formula": "ZnGeAs2", "space_group": "I-42d", "lattice_lengths_A": [5.655, 5.655, 11.166], "face": "(100)", "cells_in_the_ending": 1, "outer_planes_before_relaxing": "As₂, Zn₂Ge₂ at 1.4 Å, As₄ at 2.8 Å (the cut goes through a plane of As₄, and leaves it partly filled, with As₂)", "on_the_relaxed_bare_face": "each element's outermost atom lies at a depth of 0.0 Å for As, 1.6 Å for Ge and 1.7 Å for Zn", "note": "The lattice lengths are the unstrained crystal's, and the bare levels the strained film's.", "hse06_gap_eV": 1.02, "r2scan_rvv10_gap_without_spin_orbit_coupling_eV": 0.65, "spin_orbit_coupling_included": true, "bare_ionisation_energy_eV": 4.94, "bare_electron_affinity_eV": 3.92}, "fit": "1 cell of ZnGeAs₂(100) on 2 of TiO₂(112), with [010] along [11-1], in 58.5 Å² and 160 atoms; the film is strained by −3.5% and −4.1% in the plane and +3.7% along its normal", "values": {"valence_offset_eV": 3.05, "conduction_offset_eV": 0.48, "work_of_separation_J_per_m2": 0.53, "shortest_distance_across_A": 2.01, "interface_dipole_eV": -0.77, "alignment": "staggered (type II), with the lower conduction edge in TiO₂ and the higher valence edge in ZnGeAs₂"}, "standard_errors": {"valence_offset_eV": 0.2, "conduction_offset_eV": 0.2, "interface_dipole_eV": 0.2}, "definitions": {"valence_offset_eV": "The film's valence edge less the substrate's.", "conduction_offset_eV": "The film's conduction edge less the substrate's.", "work_of_separation_J_per_m2": "The energy to part the interface into two relaxed slabs, with the film still strained.", "shortest_distance_across_A": "The shortest distance between an atom of the substrate and one of the film.", "interface_dipole_eV": "How far joining raises the film's levels against the substrate's, from where a common vacuum level puts them.", "standard_errors": "Rough allowances for tied endings, a field in a slab, charge in r²SCAN's bands or a semimetal's gap on the k-mesh. They aren't statistical, and leave out the method's own error."}, "search": ["the learned potential PET-MAD, with D3's dispersion, relaxed 32 placings of 2 pairs of endings, and has a work of separation of 0.56 J/m² for this one", "TiO₂ ends, before relaxing and in one cell of its face, in O₂, Ti₂ at 1.0 Å, O₂ at 1.9 Å, O₂ at 2.3 Å", "ZnGeAs₂ ends, before relaxing and in one cell of its face, in As₂, Zn₂Ge₂ at 1.4 Å, As₄ at 2.8 Å (the cut goes through a plane of As₄, and leaves it partly filled, with As₂)"], "other_endings": ["in the same DFT with ZnGeAs₂ ending in ZnGe, As₄ at 1.4 Å, Zn₂Ge₂ at 2.8 Å (the cut goes through a plane of Zn₂Ge₂, and leaves it partly filled, with ZnGe), which ranks 0.11 J/m² behind: valence offset +3.36 eV, conduction offset +0.79 eV, dipole −0.95 eV and work of separation 0.51 J/m², with a bare ionisation energy of 4.45 eV for ZnGeAs₂ and Ge–O nearest across (its joined cell's furthest atom, of Ge, moved 1.05 Å; less sure, for a field in a slab, charge in r²SCAN's own bands and a rearranged bare slab)"], "bonding": "shortest distance across 2.01 Å (Zn–O, the film's atom first); contacts within 1.17 times their covalent radii and 0.7 Å of both atoms' shortest: Zn–O 1.7 per nm² at 2.01 Å, As–Ti 3.4 per nm² at 2.67–2.78 Å", "structure": {"cell_A": [[0.0, 5.459, 0.0], [-10.706, 0.0, 0.0], [0.0, 0.0, 56.0]], "symbols": "O O Ti Ti O O O O Ti Ti O O O O Ti Ti O O O O Ti Ti O O O O Ti Ti O O O O Ti Ti O O O O Ti Ti O O O O Ti Ti O O O O Ti Ti O O O O Ti Ti O O O O Ti Ti O O O O Ti Ti O O O O Ti Ti O O O O Ti Ti O O O O Ti Ti O O O O Ti Ti O O As As Zn Zn Ge Ge As As As As Zn Zn Ge Ge As As As As Zn Zn Ge Ge As As As As Zn Zn Ge Ge As As As As Zn Zn Ge Ge As As As As Zn Zn Ge Ge As As As As Zn Zn Ge Ge As As As As Zn Zn Ge Ge As As", "substrate_atoms": 96, "positions_from_the_learned_potential_A": [[-1.26, 4.95, 6.68], [-0.08, 2.22, 6.68], [-1.13, 1.0, 7.66], [-0.22, 3.73, 7.66], [-10.64, 0.15, 8.66], [-1.41, 2.88, 8.66], [-4.02, 3.52, 8.92], [-2.67, 0.79, 8.92], [-3.93, 5.18, 9.94], [-2.76, 2.45, 9.94], [-2.67, 4.19, 10.91], [-4.03, 1.46, 10.91], [-1.36, 2.12, 11.29], [-10.68, 4.85, 11.29], [-1.34, 3.83, 12.26], [-0.0, 1.1, 12.26], [-0.0, 2.83, 13.23], [-1.34, 0.1, 13.23], [-4.01, 0.79, 13.62], [-2.68, 3.52, 13.62], [-4.01, 2.52, 14.59], [-2.68, 5.25, 14.59], [-2.68, 1.52, 15.56], [-4.01, 4.25, 15.56], [-1.34, 4.94, 15.95], [-0.0, 2.21, 15.95], [-1.34, 1.21, 16.92], [0.0, 3.94, 16.92], [-0.0, 0.21, 17.89], [-1.34, 2.94, 17.89], [-4.01, 3.62, 18.28], [-2.68, 0.9, 18.28], [-4.01, 5.35, 19.25], [-2.68, 2.62, 19.25], [-2.62, 4.36, 20.18], [-4.03, 1.61, 20.26], [-1.37, 2.25, 20.61], [-0.0, 4.98, 20.6], [-1.32, 3.98, 21.55], [-0.03, 1.25, 21.52], [-0.16, 2.89, 22.64], [-1.17, 0.17, 22.67], [-4.0, 0.93, 23.01], [-2.81, 3.76, 22.73], [-3.72, 2.72, 23.9], [-2.64, 0.08, 23.86], [-2.45, 1.66, 24.77], [-3.18, 4.31, 25.14], [-6.62, 4.95, 6.68], [-5.43, 2.22, 6.68], [-6.48, 1.0, 7.66], [-5.57, 3.73, 7.66], [-5.29, 0.15, 8.66], [-6.76, 2.88, 8.66], [-9.37, 3.52, 8.92], [-8.03, 0.79, 8.92], [-9.29, 5.18, 9.94], [-8.11, 2.45, 9.94], [-8.02, 4.19, 10.91], [-9.38, 1.46, 10.91], [-6.72, 2.12, 11.29], [-5.33, 4.85, 11.29], [-6.69, 3.83, 12.26], [-5.35, 1.1, 12.26], [-5.35, 2.83, 13.23], [-6.69, 0.1, 13.23], [-9.37, 0.79, 13.62], [-8.03, 3.52, 13.62], [-9.37, 2.52, 14.59], [-8.03, 5.25, 14.59], [-8.03, 1.52, 15.56], [-9.37, 4.25, 15.56], [-6.69, 4.94, 15.95], [-5.35, 2.21, 15.95], [-6.69, 1.21, 16.92], [-5.35, 3.94, 16.92], [-5.35, 0.21, 17.89], [-6.69, 2.94, 17.89], [-9.37, 3.62, 18.28], [-8.03, 0.9, 18.28], [-9.37, 5.35, 19.25], [-8.03, 2.62, 19.25], [-8.0, 4.34, 20.23], [-9.44, 1.63, 20.16], [-6.72, 2.25, 20.67], [-5.32, 5.01, 20.66], [-6.6, 4.03, 21.61], [-5.42, 1.31, 21.64], [-5.35, 2.96, 22.65], [-6.65, 0.22, 22.68], [-9.28, 0.99, 22.67], [-8.02, 3.64, 22.88], [-9.3, 2.79, 23.76], [-8.31, 0.04, 23.88], [-8.46, 1.57, 24.92], [-9.61, 4.37, 24.64], [-10.59, 2.05, 49.32], [-1.68, 0.29, 49.21], [-5.13, 3.17, 47.44], [-9.03, 1.35, 47.63], [-0.73, 3.82, 47.77], [-3.34, 1.46, 47.71], [-1.86, 2.48, 46.13], [-4.43, 5.19, 46.36], [-9.86, 5.01, 46.34], [-7.2, 2.37, 46.38], [-0.48, 0.97, 44.86], [-3.23, 3.82, 44.78], [-5.88, 0.97, 44.88], [-8.52, 3.73, 44.84], [-7.21, 5.11, 43.4], [-9.88, 2.37, 43.37], [-4.55, 2.39, 43.37], [-1.86, 5.11, 43.35], [-5.89, 3.75, 41.9], [-8.54, 1.01, 41.9], [-0.51, 3.74, 41.91], [-3.21, 1.02, 41.91], [-1.86, 2.38, 40.46], [-4.53, 5.1, 40.44], [-9.9, 5.12, 40.44], [-7.21, 2.38, 40.42], [-0.54, 1.02, 38.97], [-3.19, 3.74, 38.97], [-5.87, 1.01, 38.98], [-8.56, 3.75, 38.97], [-7.21, 5.11, 37.53], [-9.88, 2.37, 37.51], [-4.55, 2.39, 37.51], [-1.86, 5.11, 37.48], [-5.89, 3.75, 36.04], [-8.54, 1.01, 36.04], [-0.51, 3.74, 36.05], [-3.21, 1.02, 36.04], [-1.86, 2.38, 34.6], [-4.53, 5.1, 34.58], [-9.9, 5.12, 34.57], [-7.21, 2.38, 34.55], [-0.54, 1.02, 33.11], [-3.19, 3.74, 33.11], [-5.87, 1.01, 33.11], [-8.56, 3.75, 33.11], [-7.17, 5.06, 31.7], [-9.99, 2.43, 31.66], [-4.5, 2.39, 31.65], [-1.88, 5.15, 31.6], [-5.79, 3.76, 30.16], [-8.62, 0.94, 30.38], [-0.58, 3.82, 30.1], [-3.16, 1.08, 30.11], [-1.88, 2.47, 28.55], [-4.44, 5.12, 28.69], [-9.76, 5.06, 28.73], [-7.27, 2.27, 29.0], [-10.56, 1.54, 27.6], [-3.43, 3.71, 27.01], [-6.14, 0.83, 27.46], [-8.78, 3.25, 27.41], [-7.02, 4.38, 26.06], [-5.35, 2.59, 26.0]], "relaxed_positions_A": [[-1.26, 4.95, 6.68], [-0.08, 2.22, 6.68], [-1.13, 1.0, 7.66], [-0.22, 3.73, 7.66], [-10.64, 0.15, 8.66], [-1.41, 2.88, 8.66], [-4.02, 3.52, 8.92], [-2.67, 0.79, 8.92], [-3.93, 5.18, 9.94], [-2.76, 2.45, 9.94], [-2.67, 4.19, 10.91], [-4.03, 1.46, 10.91], [-1.36, 2.12, 11.29], [-10.68, 4.85, 11.29], [-1.34, 3.83, 12.26], [0.0, 1.1, 12.26], [0.0, 2.83, 13.23], [-1.34, 0.1, 13.23], [-4.01, 0.79, 13.62], [-2.68, 3.52, 13.62], [-4.01, 2.52, 14.59], [-2.68, 5.25, 14.59], [-2.68, 1.52, 15.56], [-4.01, 4.25, 15.56], [-1.34, 4.94, 15.95], [0.0, 2.21, 15.95], [-1.34, 1.21, 16.92], [0.0, 3.94, 16.92], [0.0, 0.21, 17.89], [-1.34, 2.94, 17.89], [-4.01, 3.62, 18.28], [-2.68, 0.9, 18.28], [-4.01, 5.35, 19.25], [-2.68, 2.62, 19.25], [-2.63, 4.36, 20.18], [-4.02, 1.61, 20.26], [-1.36, 2.27, 20.6], [-0.0, 4.99, 20.6], [-1.33, 4.0, 21.56], [-0.03, 1.27, 21.53], [-0.16, 2.89, 22.64], [-1.18, 0.18, 22.67], [-4.02, 0.95, 23.03], [-2.81, 3.77, 22.74], [-3.72, 2.73, 23.91], [-2.64, 0.1, 23.88], [-2.44, 1.69, 24.77], [-3.19, 4.33, 25.13], [-6.62, 4.95, 6.68], [-5.43, 2.22, 6.68], [-6.48, 1.0, 7.66], [-5.57, 3.73, 7.66], [-5.29, 0.15, 8.66], [-6.76, 2.88, 8.66], [-9.37, 3.52, 8.92], [-8.03, 0.79, 8.92], [-9.29, 5.18, 9.94], [-8.11, 2.45, 9.94], [-8.02, 4.19, 10.91], [-9.38, 1.46, 10.91], [-6.72, 2.12, 11.29], [-5.33, 4.85, 11.29], [-6.69, 3.83, 12.26], [-5.35, 1.1, 12.26], [-5.35, 2.83, 13.23], [-6.69, 0.1, 13.23], [-9.37, 0.79, 13.62], [-8.03, 3.52, 13.62], [-9.37, 2.52, 14.59], [-8.03, 5.25, 14.59], [-8.03, 1.52, 15.56], [-9.37, 4.25, 15.56], [-6.69, 4.94, 15.95], [-5.35, 2.21, 15.95], [-6.69, 1.21, 16.92], [-5.35, 3.94, 16.92], [-5.35, 0.21, 17.89], [-6.69, 2.94, 17.89], [-9.37, 3.62, 18.28], [-8.03, 0.9, 18.28], [-9.37, 5.35, 19.25], [-8.03, 2.62, 19.25], [-8.0, 4.34, 20.22], [-9.44, 1.64, 20.15], [-6.71, 2.26, 20.65], [-5.32, 5.01, 20.65], [-6.61, 4.04, 21.61], [-5.41, 1.32, 21.64], [-5.35, 2.98, 22.63], [-6.65, 0.23, 22.67], [-9.26, 1.0, 22.66], [-8.02, 3.64, 22.88], [-9.3, 2.79, 23.77], [-8.31, 0.04, 23.87], [-8.47, 1.57, 24.92], [-9.61, 4.39, 24.63], [-10.58, 2.07, 49.33], [-1.67, 0.3, 49.21], [-5.12, 3.18, 47.44], [-9.02, 1.36, 47.63], [-0.71, 3.83, 47.78], [-3.33, 1.48, 47.71], [-1.85, 2.49, 46.13], [-4.42, 5.2, 46.37], [-9.85, 5.02, 46.34], [-7.18, 2.38, 46.38], [-0.46, 0.98, 44.86], [-3.22, 3.83, 44.78], [-5.87, 0.98, 44.88], [-8.51, 3.74, 44.85], [-7.2, 5.13, 43.4], [-9.87, 2.38, 43.37], [-4.53, 2.41, 43.37], [-1.85, 5.12, 43.35], [-5.88, 3.76, 41.91], [-8.53, 1.03, 41.9], [-0.5, 3.76, 41.91], [-3.2, 1.03, 41.91], [-1.85, 2.4, 40.47], [-4.52, 5.11, 40.44], [-9.89, 5.14, 40.44], [-7.2, 2.4, 40.42], [-0.53, 1.03, 38.97], [-3.17, 3.76, 38.97], [-5.85, 1.03, 38.98], [-8.55, 3.76, 38.98], [-7.2, 5.13, 37.53], [-9.87, 2.38, 37.51], [-4.53, 2.41, 37.51], [-1.85, 5.12, 37.49], [-5.88, 3.76, 36.04], [-8.53, 1.03, 36.04], [-0.5, 3.76, 36.05], [-3.2, 1.03, 36.05], [-1.85, 2.4, 34.6], [-4.52, 5.11, 34.58], [-9.89, 5.14, 34.58], [-7.2, 2.4, 34.56], [-0.53, 1.03, 33.11], [-3.17, 3.76, 33.11], [-5.85, 1.03, 33.12], [-8.55, 3.76, 33.11], [-7.16, 5.07, 31.7], [-9.98, 2.45, 31.65], [-4.5, 2.42, 31.64], [-1.87, 5.17, 31.6], [-5.79, 3.78, 30.15], [-8.62, 0.94, 30.4], [-0.57, 3.85, 30.1], [-3.15, 1.1, 30.13], [-1.87, 2.48, 28.56], [-4.42, 5.14, 28.69], [-9.75, 5.08, 28.72], [-7.28, 2.29, 29.0], [-10.56, 1.55, 27.59], [-3.42, 3.7, 27.03], [-6.12, 0.85, 27.49], [-8.79, 3.27, 27.41], [-7.01, 4.41, 26.09], [-5.36, 2.62, 26.01]], "largest_force_eV_per_A": 0.011}, "notes_on_the_results": {"known_limit": "Our DFT code often warns that a k-mesh, which is shifted off Γ, lacks the crystal's symmetry. For 107 bulk crystals with that warning, the HSE06 gaps were within 0.1 eV of VASP's. Its effect on the slabs is untested. ", "warnings": ["ZnGeAs₂'s bare levels, and so the dipole, are those of its partly filled plane, and may be far from a real surface's. So may the line-up, where the crystals hardly bond.", "In r²SCAN's narrower gaps the two crystals' bands overlap, so charge that passes between them may make the offsets too small."]}, "run_times": ["structure search with the learned potential PET-MAD and D3 (160 atoms): 612 s on 16 vCPUs (AMD EPYC).", "r²SCAN+rVV10 potentials and edges of a bulk crystal in our DFT code, 2 runs (6 to 8 atoms): 7 s each on 16 vCPUs (Intel Xeon).", "HSE06 band edges of a bulk crystal in our DFT code, 2 runs (6 to 8 atoms): 8 to 28 s each on 16 vCPUs (AMD EPYC, Intel Xeon).", "r²SCAN+rVV10 relaxation of a slab in our DFT code, 5 runs (64 to 160 atoms): 60 to 482 s each on 16 vCPUs (AMD EPYC).", "r²SCAN+rVV10 single point of a slab in our DFT code, 5 runs (64 to 160 atoms): 39 to 253 s each on 16 vCPUs (AMD EPYC)."]}